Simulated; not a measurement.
{"series": "Diffusion of Re along the Σ3 (112)[1-10] symmetric tilt boundary of metals", "what_changes": "the host", "about": "These values are gathered from the members' own records, and the series may have further members that aren't given here. A pair of members is compared in the methods that have both. The methods disagree on it if two put it in opposite orders, each by more than any stated margin, and it's otherwise too close to tell if one is within that margin. Signs are counted likewise. A percentage is null where the mean size is within the margin. Agreement between methods doesn't show that they're right.", "quantities": [{"quantity": "activation energy in the easiest direction, in eV", "methods_and_checks": ["r²SCAN forms and saddles in the DFT code, from a learned potential's search, with the other methods as single points on those structures, scaled to their own lattices. They're at 0 K, with one defect in a small periodic cell. Each activation energy counts from the lowest state in its own cell, so a boundary that binds the mover can have a higher one than the crystal and still carry more. H, B, C, N and O were made to travel only as interstitials. This sort missed its lab check, of activation energies in metals. Differences between guests in one metal were off by 0.41 eV, or 148% of their measured size. Differences between metals' self-diffusion were off by 0.50 eV, or 54% of their measured size. Most guests' measurements are of the triple product, which includes segregation, and were compared with the route's top over the guest in the perfect crystal. The median of three of our higher-energy boundaries stood for a polycrystal. Each was taken in its easiest direction, though a real polycrystal needs the harder ones too."], "members": [{"member": "Cu (fcc)", "note": "For Re in place of Cu, with one Cu vacancy, at the boundary: in this narrow cell it can travel through its periodic image, by a closed row of displaced atoms or by leaving a part of itself behind, which is no lone defect's route. Such forms, and the hops whose proposed paths do so, were set aside. ", "r²SCAN": 1.56, "PBEsol": 1.67, "RPBE": 1.41}, {"member": "Mo (bcc)", "r²SCAN": 4.08, "PBEsol": 3.95, "RPBE": 3.68}, {"member": "W (bcc)", "r²SCAN": 4.73, "PBEsol": 4.56, "RPBE": 4.27}], "agreement": {"margin": 0.05, "all methods": {"on_each_member's_sign": {"agree": 3, "disagree": 0}, "on_each_pair's_order": {"agree": 3, "disagree": 0}}, "PBEsol against r²SCAN": {"on_each_member's_sign": {"agree": 3, "disagree": 0}, "on_each_pair's_order": {"agree": 3, "disagree": 0}, "mean_difference": -0.0633, "mean_absolute_difference_as_percent_of_the_mean_size": 4.0, "mean_absolute_difference_in_changes_between_members_as_percent_of_their_mean_size": 8.8}, "RPBE against r²SCAN": {"on_each_member's_sign": {"agree": 3, "disagree": 0}, "on_each_pair's_order": {"agree": 3, "disagree": 0}, "mean_difference": -0.337, "mean_absolute_difference_as_percent_of_the_mean_size": 9.7, "mean_absolute_difference_in_changes_between_members_as_percent_of_their_mean_size": 9.8}}}, {"quantity": "segregation energy of the lowest state, in eV (negative where it's bound)", "methods_and_checks": ["r²SCAN forms and saddles in the DFT code, from a learned potential's search, with the other methods as single points on those structures, scaled to their own lattices. They're at 0 K, with one defect in a small periodic cell. Each activation energy counts from the lowest state in its own cell, so a boundary that binds the mover can have a higher one than the crystal and still carry more. H, B, C, N and O were made to travel only as interstitials. This sort missed its lab check, of activation energies in metals. Differences between guests in one metal were off by 0.41 eV, or 148% of their measured size. Differences between metals' self-diffusion were off by 0.50 eV, or 54% of their measured size. Most guests' measurements are of the triple product, which includes segregation, and were compared with the route's top over the guest in the perfect crystal. The median of three of our higher-energy boundaries stood for a polycrystal. Each was taken in its easiest direction, though a real polycrystal needs the harder ones too."], "members": [{"member": "Cu (fcc)", "note": "For Re in place of Cu, with one Cu vacancy, at the boundary: in this narrow cell it can travel through its periodic image, by a closed row of displaced atoms or by leaving a part of itself behind, which is no lone defect's route. Such forms, and the hops whose proposed paths do so, were set aside. ", "r²SCAN": -0.14, "PBEsol": -0.16, "RPBE": -0.08}, {"member": "Mo (bcc)", "r²SCAN": -0.15, "PBEsol": -0.15, "RPBE": -0.15}, {"member": "W (bcc)", "r²SCAN": -0.25, "PBEsol": -0.25, "RPBE": -0.25}], "agreement": {"margin": 0.05, "all methods": {"on_each_member's_sign": {"agree": 3, "disagree": 0}, "on_each_pair's_order": {"agree": 2, "disagree": 0, "too_close_to_tell": 1}}, "PBEsol against r²SCAN": {"on_each_member's_sign": {"agree": 3, "disagree": 0}, "on_each_pair's_order": {"agree": 2, "disagree": 0, "too_close_to_tell": 1}, "mean_difference": -0.00667, "mean_absolute_difference_as_percent_of_the_mean_size": 3.7, "mean_absolute_difference_in_changes_between_members_as_percent_of_their_mean_size": 18.2}, "RPBE against r²SCAN": {"on_each_member's_sign": {"agree": 3, "disagree": 0}, "on_each_pair's_order": {"agree": 2, "disagree": 0, "too_close_to_tell": 1}, "mean_difference": 0.02, "mean_absolute_difference_as_percent_of_the_mean_size": 11.1, "mean_absolute_difference_in_changes_between_members_as_percent_of_their_mean_size": 54.5}}}, {"quantity": "activation energy in the easiest direction less the perfect crystal's, in eV", "methods_and_checks": ["r²SCAN forms and saddles in the DFT code, from a learned potential's search, with the other methods as single points on those structures, scaled to their own lattices. They're at 0 K, with one defect in a small periodic cell. Each activation energy counts from the lowest state in its own cell, so a boundary that binds the mover can have a higher one than the crystal and still carry more. H, B, C, N and O were made to travel only as interstitials. This sort missed its lab check, of activation energies in metals. Differences between guests in one metal were off by 0.41 eV, or 148% of their measured size. Differences between metals' self-diffusion were off by 0.50 eV, or 54% of their measured size. Most guests' measurements are of the triple product, which includes segregation, and were compared with the route's top over the guest in the perfect crystal. The median of three of our higher-energy boundaries stood for a polycrystal. Each was taken in its easiest direction, though a real polycrystal needs the harder ones too."], "members": [{"member": "Cu (fcc)", "note": "For Re in place of Cu, with one Cu vacancy, at the boundary: in this narrow cell it can travel through its periodic image, by a closed row of displaced atoms or by leaving a part of itself behind, which is no lone defect's route. Such forms, and the hops whose proposed paths do so, were set aside. ", "r²SCAN": -0.94, "PBEsol": -0.96, "RPBE": -0.92}, {"member": "Mo (bcc)", "r²SCAN": -0.49, "PBEsol": -0.36, "RPBE": -0.37}, {"member": "W (bcc)", "r²SCAN": -0.58, "PBEsol": -0.38, "RPBE": -0.4}], "agreement": {"margin": 0.05, "all methods": {"on_each_member's_sign": {"agree": 3, "disagree": 0}, "on_each_pair's_order": {"agree": 2, "disagree": 0, "too_close_to_tell": 1}}, "PBEsol against r²SCAN": {"on_each_member's_sign": {"agree": 3, "disagree": 0}, "on_each_pair's_order": {"agree": 2, "disagree": 0, "too_close_to_tell": 1}, "mean_difference": 0.103, "mean_absolute_difference_as_percent_of_the_mean_size": 17.4, "mean_absolute_difference_in_changes_between_members_as_percent_of_their_mean_size": 48.9}, "RPBE against r²SCAN": {"on_each_member's_sign": {"agree": 3, "disagree": 0}, "on_each_pair's_order": {"agree": 2, "disagree": 0, "too_close_to_tell": 1}, "mean_difference": 0.107, "mean_absolute_difference_as_percent_of_the_mean_size": 15.9, "mean_absolute_difference_in_changes_between_members_as_percent_of_their_mean_size": 35.6}}}, {"quantity": "activation energy of that mover's dilute flux in the easiest direction less the perfect crystal's, in eV (with the segregation energy counted)", "methods_and_checks": ["r²SCAN forms and saddles in the DFT code, from a learned potential's search, with the other methods as single points on those structures, scaled to their own lattices. They're at 0 K, with one defect in a small periodic cell. Each activation energy counts from the lowest state in its own cell, so a boundary that binds the mover can have a higher one than the crystal and still carry more. H, B, C, N and O were made to travel only as interstitials. This sort missed its lab check, of activation energies in metals. Differences between guests in one metal were off by 0.41 eV, or 148% of their measured size. Differences between metals' self-diffusion were off by 0.50 eV, or 54% of their measured size. Most guests' measurements are of the triple product, which includes segregation, and were compared with the route's top over the guest in the perfect crystal. The median of three of our higher-energy boundaries stood for a polycrystal. Each was taken in its easiest direction, though a real polycrystal needs the harder ones too."], "members": [{"member": "Cu (fcc)", "note": "For Re in place of Cu, with one Cu vacancy, at the boundary: in this narrow cell it can travel through its periodic image, by a closed row of displaced atoms or by leaving a part of itself behind, which is no lone defect's route. Such forms, and the hops whose proposed paths do so, were set aside. ", "r²SCAN": -1.09, "PBEsol": -1.12, "RPBE": -1.0}, {"member": "Mo (bcc)", "r²SCAN": -0.64, "PBEsol": -0.51, "RPBE": -0.51}, {"member": "W (bcc)", "r²SCAN": -0.83, "PBEsol": -0.63, "RPBE": -0.64}], "agreement": {"margin": 0.05, "all methods": {"on_each_member's_sign": {"agree": 3, "disagree": 0}, "on_each_pair's_order": {"agree": 3, "disagree": 0}}, "PBEsol against r²SCAN": {"on_each_member's_sign": {"agree": 3, "disagree": 0}, "on_each_pair's_order": {"agree": 3, "disagree": 0}, "mean_difference": 0.1, "mean_absolute_difference_as_percent_of_the_mean_size": 14.1, "mean_absolute_difference_in_changes_between_members_as_percent_of_their_mean_size": 51.1}, "RPBE against r²SCAN": {"on_each_member's_sign": {"agree": 3, "disagree": 0}, "on_each_pair's_order": {"agree": 3, "disagree": 0}, "mean_difference": 0.137, "mean_absolute_difference_as_percent_of_the_mean_size": 16.0, "mean_absolute_difference_in_changes_between_members_as_percent_of_their_mean_size": 22.2}}}]}